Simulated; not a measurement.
{"material": "amorphous As₄₂Ga₈Se₃₉.₅Te₁₀.₅", "family": "chalcogenide glasses", "design": {"Ge": 0, "As": 42, "Sb": 0, "Si": 0, "Ga": 8, "chalcogens": {"Se": 79, "Te": 21}}, "nominal_atomic_percent": {"As": 42, "Ga": 8, "Se": 39.5, "Te": 10.5}, "method": "One small cell of this glass, which a learned potential quenched from the melt. r²SCAN-D3 in the DFT code relaxed the atoms without spin, in a cell whose volume the potential had set, and HSE06 was run on the result. A gap lies between a cell's highest filled and lowest empty levels at Γ. The gap without tail states leaves about four orbitals per hundred atoms out of each band. The formation energy is from the elements' crystals, with no correction. The quench is many orders of magnitude faster than any real melt's, and the glass has no hydrogen or pores, so a deposited film may be denser or lighter. This composition may crystallise or unmix when it is really melted. In tests r²SCAN-D3 lowered the potential's resting cells by 20 to 75 meV/atom, so the potential's structures are approximate.", "check_against_measurements": "None of these values has been checked against measurements.", "atoms_in_the_cell": {"As": 34, "Ga": 6, "Se": 32, "Te": 9}, "shows_crystalline_order": false, "formation_energy_ev_per_atom": -0.074, "r2scan_gap_ev": 0.194, "r2scan_gap_without_tail_states_ev": 1.288, "hse06_gap_ev": 0.3, "hse06_gap_without_tail_states_ev": 1.671, "relaxation": {"converged": true, "steps": 14, "energy_change_ev": -1.448, "largest_force_left_ev_per_angstrom": 0.05}, "structure_from_the_learned_potential": {"cubic_cell_side_angstrom": 13.394, "positions_angstrom": {"As": [[7.069, 6.913, 11.077], [1.232, 11.294, 10.603], [6.498, 0.515, 10.271], [10.545, 2.297, 13.21], [6.445, 0.532, 6.426], [11.531, 9.844, 3.091], [9.334, 8.593, 0.349], [5.627, 1.872, 8.351], [8.269, 11.961, 8.142], [6.102, 11.642, 9.311], [4.974, 7.229, 2.777], [3.912, 6.044, 12.736], [11.367, 6.209, 5.193], [5.005, 13.202, 2.805], [10.331, 9.465, 6.943], [0.366, 8.98, 11.001], [4.228, 9.549, 2.143], [4.86, 11.054, 4.112], [3.718, 8.466, 12.011], [12.009, 4.028, 11.52], [9.396, 7.669, 4.466], [8.462, 1.208, 3.602], [5.357, 5.462, 8.109], [2.408, 8.075, 9.903], [1.962, 3.347, 8.292], [12.498, 4.688, 8.232], [10.922, 1.818, 3.322], [12.54, 8.669, 7.753], [11.766, 8.877, 0.771], [2.578, 0.131, 2.344], [13.378, 10.973, 7.179], [12.883, 11.967, 3.067], [10.42, 3.768, 1.837], [11.198, 12.673, 1.346]], "Ga": [[0.499, 2.728, 4.972], [6.134, 11.632, 13.037], [3.114, 0.5, 13.358], [2.909, 0.209, 6.132], [7.022, 2.015, 0.301], [6.054, 8.005, 5.96]], "Se": [[3.416, 4.858, 9.496], [2.719, 10.278, 8.994], [8.601, 3.125, 12.173], [7.755, 6.322, 5.55], [11.253, 11.553, 6.165], [0.625, 0.454, 5.649], [3.256, 11.213, 5.836], [6.29, 5.983, 13.174], [7.466, 3.082, 2.479], [3.979, 7.27, 4.907], [9.655, 11.255, 2.581], [3.383, 0.93, 8.476], [1.589, 8.79, 13.059], [11.486, 2.86, 9.477], [10.509, 5.87, 7.421], [7.738, 13.166, 0.443], [0.911, 0.854, 12.267], [8.268, 1.998, 5.885], [13.122, 7.861, 5.569], [1.469, 11.432, 1.843], [7.124, 4.914, 9.697], [3.969, 11.99, 12.248], [11.483, 2.952, 5.353], [3.144, 6.137, 1.642], [8.81, 0.436, 9.577], [9.497, 10.095, 9.103], [5.362, 7.861, 8.294], [6.396, 9.907, 1.298], [12.835, 12.125, 9.227], [2.128, 4.155, 6.073], [7.076, 10.469, 11.111], [12.854, 5.983, 10.22]], "Te": [[7.118, 10.311, 5.285], [11.618, 11.041, 12.701], [12.679, 5.16, 1.868], [1.146, 3.327, 11.908], [9.643, 7.015, 11.685], [8.793, 6.695, 2.091], [0.95, 3.023, 2.382], [4.649, 1.651, 4.703], [4.612, 2.59, 12.884]]}}, "structure_relaxed_by_dft": {"cubic_cell_side_angstrom": 13.394, "positions_angstrom": {"As": [[6.984, 6.852, 11.057], [1.148, 11.42, 10.795], [6.606, 0.48, 10.264], [10.642, 2.299, 13.101], [6.587, 0.541, 6.373], [11.549, 9.922, 2.678], [9.219, 8.725, 0.138], [5.709, 1.809, 8.327], [8.304, 11.895, 8.149], [6.141, 11.568, 9.366], [5.011, 7.151, 2.786], [3.961, 5.978, 12.829], [11.304, 6.439, 5.157], [5.049, 12.816, 2.954], [10.414, 9.496, 6.998], [0.427, 8.973, 11.172], [4.244, 9.337, 1.855], [4.589, 10.74, 4.189], [3.577, 8.485, 12.679], [11.979, 4.025, 11.502], [9.294, 7.873, 4.44], [8.475, 1.366, 3.658], [5.531, 5.338, 8.045], [2.616, 8.333, 10.246], [2.085, 3.222, 8.155], [12.366, 4.877, 8.21], [10.959, 1.889, 3.377], [12.63, 8.735, 7.757], [11.641, 9.265, 0.26], [2.686, 0.016, 2.339], [0.003, 11.099, 7.249], [12.894, 11.982, 2.864], [10.517, 3.701, 1.762], [11.146, 12.932, 1.282]], "Ga": [[0.51, 2.692, 5.016], [6.152, 11.613, 13.031], [3.268, 0.585, 0.016], [2.786, 0.057, 6.13], [6.907, 2.027, 0.419], [5.997, 7.898, 5.939]], "Se": [[3.519, 4.703, 9.332], [2.642, 10.413, 9.131], [8.598, 2.799, 12.127], [7.697, 6.314, 5.294], [11.319, 11.602, 6.154], [0.513, 0.642, 6.195], [2.828, 11.092, 5.703], [6.348, 6.034, 13.241], [7.311, 3.135, 2.542], [3.902, 7.324, 4.88], [9.697, 11.469, 2.543], [3.448, 0.96, 8.419], [1.242, 8.286, 13.306], [11.12, 3.181, 9.415], [10.453, 6.144, 7.402], [7.729, 13.204, 0.415], [0.845, 0.894, 12.811], [8.279, 2.16, 5.931], [13.142, 8.024, 5.531], [1.426, 11.488, 1.568], [7.192, 4.832, 9.722], [3.909, 11.957, 12.362], [11.546, 3.206, 5.286], [3.266, 5.869, 1.72], [8.907, 0.334, 9.645], [9.551, 10.109, 9.144], [5.444, 7.724, 8.286], [6.439, 10.03, 1.479], [12.847, 12.204, 9.325], [2.308, 4.038, 5.95], [7.053, 10.339, 11.208], [13.041, 5.984, 10.241]], "Te": [[6.868, 10.322, 5.398], [11.402, 11.561, 12.469], [12.927, 4.74, 1.645], [1.068, 3.094, 11.63], [9.55, 6.946, 11.608], [9.283, 6.84, 1.967], [1.135, 2.623, 2.431], [4.591, 1.361, 4.695], [4.614, 2.666, 12.744]]}}, "run_times": ["a learned potential's quench at 0.5 K/ps in LAMMPS, 4 melts to a run, 4 runs (400 atoms): 4,724 to 5,536 s each on 4 vCPUs (AMD EPYC, Intel Xeon).", "a learned potential's quench of 6 small cells in LAMMPS (81 atoms): 201 s on 4 vCPUs (Intel Xeon).", "r²SCAN-D3 relaxation, 6 runs (79 to 81 atoms): 133 to 401 s each on 16 vCPUs (AMD EPYC, Intel Xeon).", "r²SCAN-D3 single point, 6 runs (79 to 81 atoms): 10 to 28 s each on 16 vCPUs (AMD EPYC, Intel Xeon).", "HSE06 single point, 6 runs (79 to 81 atoms): 30 to 56 s each on 16 vCPUs (AMD EPYC, Intel Xeon)."]}